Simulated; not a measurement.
{"property": "nucleation of a metal on a surface: a small cluster, flat against heaped", "metal": "Cu", "atoms": 3, "substrate": "Cu(100)", "series": ["Cu clusters on Cu(100), by the number of atoms", "Clusters of 3 atoms on Cu(100), by the metal", "Clusters of 3 Cu atoms, by the substrate"], "slab": "The slab was cut from the bulk crystal, and its lowest 32 atoms are held. Its cell has 80 atoms.", "method": "Plane-wave PAW DFT, with a dipole correction, a 3×3 k-mesh and 0.15 eV of Gaussian smearing, from which the energies are extrapolated to none. r²SCAN+rVV10 (cutoff 450 eV) chose the structures. RPBE (420 eV) and PBEsol (420 eV) relaxed those again wherever they give a value, with no wider search. Each of these has its own lattice constant. In the DFT code each final energy had a search for lower electronic states with collinear spins, which doesn't try every magnetic order. There is no spin–orbit, zero-point or thermal term, and no vibrations were calculated. The free atom is in each method's lowest state, which needn't be the real atom's.", "search": "The learned potentials PET-MAD-S v1.6.0 and PET-OMat-S v1.0.0 (with D3) relaxed 200 random, grown and altered starts, and any that split or came within 4.3 Å of its periodic image was dropped. r²SCAN+rVV10 at 450 eV on a 2×2 k-mesh shifted off Γ began to relax 5 of their low structures, and went on with 3, of which 2 had the full settings. A potential also chose some of the relaxations' steps, but every structure here ends on DFT's own forces (at most 0.06 eV/Å, or 0.08 in the other relaxed methods).", "definitions": "A cluster is heaped if an atom sits on top of others, or stands over 1.2 Å above one and clearly further from the slab, so an upright one counts. Any other is called flat, and can be tilted, puckered or even three-dimensional. Either may be a saddle. One under which a bond of the slab has parted counts apart, as reacted. Reactions, alloying and defects weren't searched for. But for their difference, the energies are of the lower of flat and heaped, and a positive binding is a gain.", "known_errors": "This method missed our own marks against measurements. In r²SCAN+rVV10, dimers' binding on metals had a median error of 47% (0.09 eV; always guessing the measured median gives 34%), too strong in 6 of 14, with the right sign in 10 of 11 changes over 0.1 eV. Lone atoms' binding, nearly all on metals, had a median error of 26% (0.53 eV; always guessing the measured median gives 15%), too strong in 21 of 26, with the right sign in 48 of 62 changes over 0.1 eV. Whether the flat cluster of six is the lower gave the observed wetting in 50 of 59 pairs, and wrongly said 'wets' in 9 and 'does not wet' in 0, while guessing that metals alone are wetted gets 50. No nitride, silica or passivated face was among these. A search of twice the effort from another seed, on 25 random pairs of this sort, ended over 0.1 eV lower for 8 of 129 structures and as much higher for 1 (by at most 1.2 eV, or 11% of that one's binding against free atoms). It found 6 forms that the first hadn't, and missed 3. With a denser mesh (and a metal one layer thicker) or a wider sheet, the binding per atom of 12 clusters of four against free atoms moved by at most 0.09 eV (2%). Heaped less flat moved by at most 0.11 eV (10% of its mean size), but for one case whose new search missed the lowest heap, by 2.0 eV.", "energies_eV": {"binding per atom, against lone adatoms": {"r²SCAN+rVV10": 0.27, "RPBE": 0.22, "PBEsol": 0.27}, "binding of the last atom, against a lone adatom": {"r²SCAN+rVV10": 0.44, "RPBE": 0.35, "PBEsol": 0.44}, "energy per atom over the bulk metal": {"r²SCAN+rVV10": 0.46, "RPBE": 0.33, "PBEsol": 0.44}, "binding per atom, against free atoms": {"r²SCAN+rVV10": 3.68, "RPBE": 2.71, "PBEsol": 3.63}}, "agreement_on_the_sign": {"binding per atom, against lone adatoms": "all 3 methods agree"}, "forms_not_found": {"heaped": "Of the heaped structures that r²SCAN+rVV10 followed, 1 became flat."}, "structures_in_r²SCAN+rVV10": {"surface_cell_ang": [[10.07, 0.0], [0.0, 10.07]], "flat": {"shape": "a line", "raised_atoms": 0, "distances_between_neighbours_ang": [2.46, 2.46], "each_atom's_nearest_in_the_slab_ang": ["Cu 2.38, Cu 2.38, Cu 2.43, Cu 2.43", "Cu 2.42, Cu 2.42, Cu 2.42, Cu 2.42", "Cu 2.38, Cu 2.38, Cu 2.43, Cu 2.43"], "heights_over_the_clean_slab's_highest_atom_but_H_ang": [1.62, 1.62, 1.62], "largest_move_of_a_slab_atom_but_H_ang": 0.07, "bader_charge_e": -0.11, "atoms'_Hirshfeld_moments_muB": [0.0, 0.0, 0.0], "moment_of_the_cell_muB": 0.0, "work_function_eV": 4.45, "binding_within_the_cluster_lifted_off_and_frozen_eV": 3.24, "binding_of_that_frozen_cluster_to_the_slab_eV": 7.8, "distance_to_its_periodic_image_ang": 5.1, "atoms_from_its_middle_ang": ["Cu 0.00 -2.46 0.00", "Cu 0.00 0.00 0.00", "Cu 0.00 2.46 0.00"], "nearest_slab_atoms_ang": ["Cu 1.32 -1.26 -1.58", "Cu -1.32 -1.26 -1.58", "Cu -1.32 1.26 -1.58", "Cu 1.32 1.26 -1.58", "Cu 1.27 -3.79 -1.58", "Cu -1.27 3.79 -1.58", "Cu -1.27 -3.79 -1.58", "Cu 1.27 3.79 -1.58", "Cu 0.00 -2.51 -3.36", "Cu 0.00 2.51 -3.36", "Cu 0.00 0.00 -3.36"]}}, "lone_adatom": {"binding_against_the_free_atom_eV": {"r²SCAN+rVV10": 3.41, "RPBE": 2.49, "PBEsol": 3.36}, "in_r²SCAN+rVV10": {"each_atom's_nearest_in_the_slab_ang": ["Cu 2.38, Cu 2.38, Cu 2.38, Cu 2.38"], "heights_over_the_clean_slab's_highest_atom_but_H_ang": [1.57], "largest_move_of_a_slab_atom_but_H_ang": 0.04, "bader_charge_e": -0.02, "atoms'_Hirshfeld_moments_muB": [0.0], "moment_of_the_cell_muB": 0.0, "work_function_eV": 4.44}}, "free_atom's_unpaired_electrons": {"r²SCAN+rVV10": 1.0, "RPBE": 1.0, "PBEsol": 1.0}, "bulk_metal_cohesive_energy_eV": {"r²SCAN+rVV10": 4.14, "RPBE": 3.04, "PBEsol": 4.08}, "clean_slab_in_r²SCAN+rVV10": {"work_function_eV": 4.6}, "other_runs": "Those of the lone adatom, the clean slab and the other references are in this pair's record of two atoms, and each smaller cluster's in its own.", "run_times": ["search for a cluster's structures on the learned potential PET-MAD-S v1.6.0 (83 atoms): 468 s on 8 vCPUs (AMD EPYC).", "search for a cluster's structures on the learned potential PET-OMat-S v1.0.0 (83 atoms): 288 s on 8 vCPUs (AMD EPYC).", "r²SCAN+rVV10 points of a first look at a cluster (first steps chosen on PET-MAD-S v1.6.0, corrected to them), in the DFT code, 2 runs (83 atoms): 67 to 123 s each on 8 vCPUs (Intel Xeon).", "r²SCAN+rVV10 points of a first look at a cluster (first steps chosen on PET-OMat-S v1.0.0, corrected to them), in the DFT code, 3 runs (83 atoms): 113 to 223 s each on 8 vCPUs (Intel Xeon).", "r²SCAN+rVV10 points that relax a cluster (first steps chosen on PET-OMat-S v1.0.0, corrected to them), in the DFT code (83 atoms): 240 s on 8 vCPUs (AMD EPYC).", "r²SCAN+rVV10 points that relax a cluster, with the search for lower states (first steps chosen on PET-MAD-S v1.6.0, corrected to them), in the DFT code (83 atoms): 579 s on 16 vCPUs (AMD EPYC).", "r²SCAN+rVV10 points that relax a cluster, with the search for lower states (first steps chosen on PET-OMat-S v1.0.0, corrected to them), in the DFT code (83 atoms): 538 s on 16 vCPUs (AMD EPYC).", "RPBE points that relax a cluster, with the search for lower states (first steps chosen on PET-MAD-S v1.6.0, corrected to them), in the DFT code (83 atoms): 226 s on 16 vCPUs (AMD EPYC).", "PBEsol points that relax a cluster, with the search for lower states (first steps chosen on PET-MAD-S v1.6.0, corrected to them), in the DFT code (83 atoms): 385 s on 16 vCPUs (Intel Xeon).", "r²SCAN+rVV10 single points of a cluster lifted off its slab, with the search for lower states, in the DFT code (3 atoms): 55 s on 8 vCPUs (Intel Xeon)."]}